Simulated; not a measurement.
{"formula": "Y2RhSi3", "space_group": "P6/mmm", "property": "electric field gradients and quadrupole couplings", "method": {"name": "r²SCAN", "program": "dft", "known_error": "In our tests on 74 crystals, 83 quadrupole couplings of various elements lay typically 10% from the measured ones, and within 25% four times in five, though small ones can be far off."}, "notes": ["The gradients are for atoms at rest. Vzz is the tensor's principal value of largest size. A site's number counts its element's sites in the structure's order."], "caution": "Some of these results are doubtful; see the notes after them.", "structure": {"cell": {"a": 8.129, "c": 4.022}, "sites": [["Y", "1a", 0, 0, 0], ["Y", "3f", 0.5, 0, 0], ["Rh", "2d", "1/3", "2/3", 0.5], ["Si", "6m", 0.1671, 0.3342, 0.5]], "relaxed_in": "r²SCAN", "starting_structure": "a guess, made by putting other elements into another crystal's structure, and relaxing or resizing it with learned potentials"}, "values": {"sites": {"Y1": {"Vzz_1e21_V_per_m2": 1.56, "asymmetry": 0.0}, "Y2": {"Vzz_1e21_V_per_m2": 6.04, "asymmetry": 0.19}, "Rh": {"Vzz_1e21_V_per_m2": 12.1, "asymmetry": 0.0, "Vzz_axis": "along c"}, "Si": {"Vzz_1e21_V_per_m2": -2.04, "asymmetry": 0.37}}}, "ground_state": {"method": "r²SCAN", "program": "dft", "energy_above_hull_meV_per_atom": 0, "magnetic_order": "none"}, "notes_on_the_results": {"notes": ["By Löwdin's projections, Rh's d orbitals hold 8.49 electrons, and dxy + dx²−y² − (dxz + dyz)/2 − dz² is −0.15, with z along the axis of Vzz. These counts move charge from anions to cations, so they compare only between sites with like neighbours, and to about 0.03 electron. A positive imbalance makes Vzz more positive, but uneven p orbitals, which aren't counted, often outweigh it.", "At Y1, Y2 and Si, a coarser mesh of k-points may change the gradient by up to a quarter, or by 0.04 × 10²¹ V/m² where it is small."]}, "run_times": {"this_property": ["r²SCAN single point with electric field gradients (12 atoms, 1,024 k-points): 12 s on 16 vCPUs (AMD EPYC).", "r²SCAN single point with electric field gradients (12 atoms, 432 k-points): 17 s on 4 vCPUs (AMD EPYC).", "r²SCAN single point (12 atoms, 432 k-points): 24 s on 4 vCPUs (AMD EPYC).", "Together these used 5.9 vCPU-minutes."]}}